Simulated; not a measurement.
{"formula": "Sr2LaRuO6", "space_group": "C2/m", "property": "magnetic ordering temperature, exchange couplings and magnons", "method": {"name": "r²SCAN linear response, with a classical Monte Carlo", "program": "The DFT code and UppASD 6.0.2", "known_error": "On insulators it came within a fifth of the measured ordering temperature for 10 of 16 in our first test, but within a quarter for only 3 of 11 in a second, where it gave 0.5 to 5 times the measured one."}, "notes": ["These values belong to the calculated collinear order, which may well not be the real one, and another order would have others.", "The spins are turned slightly, with all the electrons free to relax, and the energy is mapped on E = −Σ J e·e over pairs of unit vectors, so a positive J favours parallel spins.", "The response is on a k-mesh of 64 points, with 212 empty bands and a smearing of 0.05 eV.", "The model leaves out anisotropy, which can hold a collinear order against a small gain.", "The Curie–Weiss temperature is much rougher than an ordering temperature, and can have the wrong sign where couplings compete.", "A coupling's neighbours are the number of such pairs that an atom of its first site has, on average.", "With the same couplings, quantum spins S would have mean-field and Curie–Weiss temperatures (S + 1)/S times as large as these classical ones.", "An element's sites are numbered as they come in the structure.", "The remaining notes are on the crystal's structure and ground state.", "r²SCAN can choose the wrong magnetic order, or give one to a crystal that really has none."], "caution": "Some of these results are doubtful; see the notes after them.", "values": {"neel_temperature_K": null, "mean_field_temperature_K": null, "curie_weiss_temperature_K": -155, "model_keeps_the_order": false, "magnon_bandwidth_meV": null, "mean_spins_with_what_they_induce_μB": {"Ru": 2.93}, "chief_couplings": [{"pair": "Ru–Ru", "distance_Å": 5.83, "neighbours": 4, "spins": "half opposed", "J_meV": -4.29}, {"pair": "Ru–Ru", "distance_Å": 5.89, "neighbours": 2, "spins": "opposed", "J_meV": -4.55}, {"pair": "Ru–Ru", "distance_Å": 5.99, "neighbours": 2, "spins": "opposed", "J_meV": -1.65}, {"pair": "Ru–Ru", "distance_Å": 6.02, "neighbours": 4, "spins": "half opposed", "J_meV": -2.56}]}, "structure": {"cell": {"a": 10.075, "b": 5.885, "c": 5.99, "beta": 123.88}, "sites": [["Sr", "4i", 0.2434, 0, 0.7245], ["La", "2a", 0, 0, 0], ["Ru", "2d", 0, 0.5, 0.5], ["O", "4i", 0.2786, 0, 0.1803], ["O", "8j", 0.0572, 0.2672, 0.3345]], "relaxed_in": "r²SCAN", "starting_structure": "a guess, made by putting other elements into a structure that a learned potential had relaxed, and scaling its cell"}, "ground_state": {"method": "r²SCAN", "program": "dft", "energy_above_hull_meV_per_atom": 36, "magnetic_order": "antiferromagnetic"}, "notes_on_the_results": {"notes": ["In this calculation it is an insulator. The moment on O1 (0.11 μB) counts as induced, and not as a spin.", "All of one atom's couplings add up to: Ru +9.59 meV. In such a sum each counts as positive where it favours this order. The model fades them out between 7 and 14 Å, and each sum is of the faded ones, though the chief couplings are given whole. Pairs that the crystal's symmetry relates have different couplings in this order, which no Heisenberg model on a rigid lattice would give. The couplings are therefore averaged, and then add up to: Ru +12.3 meV. In the model, parallel spins lie 26 meV per spin above this order, with the structure held.", "Cooled in UppASD, the model ends in a spiral or canted state, 1.9 meV per spin below this order. That gain is 23.7% of the cooled state's energy. In that state the Ru–Ru pairs at 5.83 Å that are parallel in this order have a mean cosine of −0.71, and the Ru–Ru pairs at 5.89 Å that are opposed in this order have a mean cosine of +0.06. That is for the averaged couplings. With those that were calculated, a small turn lowers this order's energy markedly, so a canted state or another order may lie lower.", "In a classical Monte Carlo (UppASD) the cooled state orders at 30 K, against 62 K in mean field. Since that state isn't the collinear order that was calculated, neither of its temperatures is given as a value. Couplings from small turns may not hold so far from the calculated order, so they suggest only that turning some spins would lower it.", "In our tests this response put near neighbours' couplings up to about 4 meV too far in favour of the order that it started from. With couplings as weak as these, that can decide whether the order is stable, and raise its temperature and its magnons' energies and speeds.", "The remaining notes are on the crystal's structure and ground state.", "Another structure of this formula, one built by analogy with a form of Sr₂GdRuO₆, in space group P2_1/c, lies 11 meV per atom below the crystal.", "Without a U, the gap in r²SCAN of a compound with moments on an open d shell can be several times too narrow.", "The ground state leaves out spin–orbit coupling, which is strong on Ru, and can change or remove the moments, and with them the order and any gap."]}, "run_times": {"this_property": ["r²SCAN single point (20 atoms, 60 k-points, spin-polarised, light settings): 9 s on 16 vCPUs (AMD EPYC).", "r²SCAN single point with exchange couplings (20 atoms, 64 k-points, spin-polarised): 3.9 min on 16 vCPUs (AMD EPYC).", "UppASD, classical Heisenberg Monte Carlo temperature scan with the model's ground state (2 spins and 78 couplings per cell, supercells of some thousands of spins): 41 s on 16 vCPUs (AMD EPYC).", "Together these used 75 vCPU-minutes."]}}